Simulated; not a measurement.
{"material": "Im-3m Fe(111) on P6₃/mmc GaS(0001)", "family": "metals on semiconductors and insulators", "design": {"substrate": "GaS", "film": "Fe", "fit": 1}, "method": "One abrupt interface between two stoichiometric slabs in vacuum, at 0 K, with the film strained to the substrate. Indices are on the axes of each space group's standard setting. Each crystal was relaxed beforehand in r²SCAN+rVV10 in VASP. The learned potential PET-MAD ranked its faces and endings, and with D3 chose the arrangement, and but for magnetic metals and some other magnets set the film's thinning and inner displacements and each slab's far face, which DFT holds as they are. r²SCAN+rVV10 in our DFT code (PAW, 480 eV, dipole correction) relaxed up to 6 Å on each side of the interface, and the same atoms of each slab alone, for up to three pairs of endings. The values are those of the pair with the highest work of separation less the cost of its two cuts, which is the potential's less what the bare slabs gain in DFT. Band edges are those of the unstrained bulk crystals in HSE06, plus any spin–orbit shift from r²SCAN in VASP, lined up by the atoms' potentials in each slab's middle, and followed to the interface along any field there.", "check_against_measurements": {"summary": "The barriers were compared with published measurements on 249 pairs, whatever face was measured and with a pair's two barriers related by its measured gap, and were 0.45 eV off for electrons and 0.53 for holes (root mean square), with the largest misses on wide gaps. Their differences between two substrates under one metal beat predicting none, though for electrons only narrowly without the gaps of over 5 eV, but those between two metals on one substrate didn't: they were 0.44 eV off against 0.38, though 70% of those measured at 0.2 eV or more had the right sign. The works were compared with those of 62 pairs, mostly from liquid drops on ceramics or glass and then raised by 28% (the median by which the solid metals' calculated surface energies exceed their liquids' measured surface tensions), and were 0.76 J/m² too high on average, most of all on nitrides, SiC and diamond, and their differences were worse than predicting none (1.04 against 0.54 J/m²). The dipole is unchecked. Where two metals' barriers were calculated to differ by 0.65 eV or more, the measured difference was typically a third of that, so a ranking of metals is the calculation's, and may not hold in real contacts. The 25 electron barriers that were calculated at 0.6 eV or less, with 1.5 eV or more for holes, were 0.5 eV too low on average. About a fifth of the library was added after this comparison: most of its magnets, ordered alloys and semimetals, every crystal of over 24 atoms, and those with Pr, Nd or a noble gas. Eleven electron barriers with those metals, seven of them Cr's, were then 0.77 eV off, or 0.43 without Cr on BN, which was 2.2 eV too low. Three more were stopped unfinished.", "properties": {"electron barrier": {"bar": "missed, with an error in a change of substrate of 0.63 eV, against a bar of 0.40 and 1.31 for predicting no change", "least_change_taken_as_resolved": "0.65 eV"}, "hole barrier": {"bar": "missed, with an error in a change of substrate of 0.80 eV, against a bar of 0.40 and 1.71 for predicting no change", "least_change_taken_as_resolved": "0.8 eV"}}, "failed": {"a barrier's change between two metals on one substrate": "an error of 0.44 eV, against a bar of 0.40 and 0.38 for predicting no change", "work of separation": "an error in a change of 1.04 J/m², against a bar of 0.45 and 0.54 for predicting no change"}}, "known_limit": "Against measurements of liquid metals on crystals with a gap, this method's works of separation did worse than predicting no change. They are those of ideal, clean faces, and can be many times the measured ones, above all on diamond, SiC and nitrides.", "warnings": ["Nothing tests how far the two crystals would react in time, or whether this interface could be grown. Other faces, endings or oxygen contents can give very different values."], "substrate": {"formula": "GaS", "space_group": "P6_3/mmc", "lattice_lengths_A": [3.578, 3.578, 15.471], "face": "(0001)", "cells_in_the_ending": 1, "outer_planes_before_relaxing": "S, Ga at 1.1 Å", "on_the_relaxed_bare_face": "each element's outermost atom lies at a depth of 0.0 Å for S and 1.1 Å for Ga", "hse06_gap_eV": 2.28, "r2scan_rvv10_gap_without_spin_orbit_coupling_eV": 1.82, "spin_orbit_coupling_included": true, "bare_ionisation_energy_eV": 6.06, "bare_electron_affinity_eV": 3.79}, "film": {"formula": "Fe", "space_group": "Im-3m", "lattice_lengths_A": [2.855, 2.855, 2.855], "face": "(111)", "cells_in_the_ending": 1, "outer_planes_before_relaxing": "Fe, Fe at 0.8 Å, Fe at 1.6 Å, Fe at 2.5 Å", "note": "The lattice lengths are the unstrained crystal's, and the bare levels the strained film's.", "bare_work_function_eV": 3.91}, "fit": "3 cells of Fe(111) on 4 of GaS(0001), with [11-2] along [11-20], in 44.4 Å² and 90 atoms; the film is strained by +2.3% and +2.3% in the plane and −2.6% along its normal", "values": {"electron_barrier_eV": 0.51, "hole_barrier_eV": 1.77, "work_of_separation_J_per_m2": 0.94, "shortest_distance_across_A": 2.21, "interface_dipole_eV": -0.39}, "standard_errors": {}, "definitions": {"electron_barrier_eV": "The substrate's conduction edge less the Fermi level.", "hole_barrier_eV": "The Fermi level less the substrate's valence edge.", "work_of_separation_J_per_m2": "The energy to part the interface into two relaxed slabs, with the film still strained.", "shortest_distance_across_A": "The shortest distance between an atom of the substrate and one of the film.", "interface_dipole_eV": "How far joining raises the film's levels against the substrate's, from where a common vacuum level puts them."}, "search": ["the learned potential PET-MAD, with D3's dispersion, relaxed 32 placings, and has a work of separation of 1.63 J/m² for this one", "GaS ends, before relaxing and in one cell of its face, in S, Ga at 1.1 Å", "the potential has no spin, and was given Cr in place of Fe", "in the search, ferromagnetic Fe kept its bulk's structure throughout"], "other_endings": [], "bonding": "shortest distance across 2.21 Å (Fe–S, the film's atom first); contacts within 1.17 times their covalent radii and 0.7 Å of both atoms' shortest: Fe–S 22.5 per nm² at 2.21–2.55 Å, Fe–Ga 2.3 per nm² at 2.64 Å", "structure": {"cell_A": [[7.157, 0.0, 0.0], [-3.578, 6.198, 0.0], [0.0, 0.0, 46.08]], "symbols": "S Ga Ga S S Ga Ga S S Ga Ga S S Ga Ga S S Ga Ga S S Ga Ga S S Ga Ga S S Ga Ga S S Ga Ga S S Ga Ga S S Ga Ga S S Ga Ga S Fe Fe Fe Fe Fe Fe Fe Fe Fe Fe Fe Fe Fe Fe Fe Fe Fe Fe Fe Fe Fe Fe Fe Fe Fe Fe Fe Fe Fe Fe Fe Fe Fe Fe Fe Fe Fe Fe Fe Fe Fe Fe", "substrate_atoms": 48, "positions_from_the_learned_potential_A": [[0.0, 2.07, 6.9], [1.79, 1.04, 7.98], [1.79, 1.03, 10.43], [0.0, 2.07, 11.5], [1.79, 1.03, 14.65], [0.0, 2.07, 15.73], [0.0, 2.07, 18.16], [1.79, 1.03, 19.24], [0.0, 2.07, 22.39], [1.77, 1.03, 23.45], [1.65, 0.95, 25.92], [-0.09, 1.94, 27.39], [-1.79, 5.17, 6.9], [-0.0, 4.13, 7.98], [0.0, 4.13, 10.43], [-1.79, 5.16, 11.5], [0.0, 4.13, 14.65], [-1.79, 5.16, 15.73], [-1.79, 5.16, 18.16], [0.0, 4.13, 19.24], [-1.79, 5.16, 22.39], [-0.0, 4.14, 23.48], [0.03, 4.07, 26.04], [-1.73, 5.27, 27.37], [3.58, 2.07, 6.9], [5.37, 1.04, 7.98], [5.37, 1.03, 10.43], [3.58, 2.07, 11.5], [5.37, 1.03, 14.65], [3.58, 2.07, 15.73], [3.58, 2.07, 18.16], [5.37, 1.03, 19.24], [3.58, 2.07, 22.39], [5.38, 1.02, 23.46], [5.54, 0.86, 25.92], [3.62, 2.05, 26.54], [1.79, 5.17, 6.9], [3.58, 4.13, 7.98], [3.58, 4.13, 10.43], [1.79, 5.16, 11.5], [3.58, 4.13, 14.65], [1.79, 5.16, 15.73], [1.79, 5.16, 18.16], [3.58, 4.13, 19.24], [1.79, 5.16, 22.39], [3.58, 4.15, 23.45], [3.64, 4.31, 25.92], [1.91, 5.03, 27.4], [-1.17, 6.12, 39.18], [3.6, 1.99, 38.38], [1.21, 1.99, 37.57], [-1.17, 6.12, 36.77], [3.6, 1.99, 35.97], [1.21, 1.99, 35.16], [-1.17, 6.12, 34.36], [3.6, 1.99, 33.56], [1.21, 1.99, 32.76], [-1.17, 6.12, 31.95], [3.6, 1.99, 31.15], [1.21, 1.99, 30.35], [-1.17, 6.12, 29.54], [3.6, 1.99, 28.74], [5.98, 1.99, 39.18], [0.02, 4.05, 38.38], [4.79, 4.05, 37.57], [5.98, 1.99, 36.77], [0.02, 4.05, 35.97], [4.79, 4.05, 35.16], [5.98, 1.99, 34.36], [0.02, 4.05, 33.56], [4.79, 4.05, 32.76], [5.98, 1.99, 31.95], [0.02, 4.05, 31.15], [4.79, 4.05, 30.35], [5.98, 1.99, 29.54], [0.02, 4.05, 28.74], [2.41, 4.05, 39.18], [3.6, 6.12, 38.38], [1.21, 6.12, 37.57], [2.41, 4.05, 36.77], [3.6, 6.12, 35.97], [1.21, 6.12, 35.16], [2.41, 4.05, 34.36], [3.6, 6.12, 33.56], [1.21, 6.12, 32.76], [2.41, 4.05, 31.95], [3.6, 6.12, 31.15], [1.21, 6.12, 30.35], [2.41, 4.05, 29.54], [3.6, 6.12, 28.74]], "relaxed_positions_A": [[0.0, 2.07, 6.9], [1.79, 1.04, 7.98], [1.79, 1.03, 10.43], [0.0, 2.07, 11.5], [1.79, 1.03, 14.65], [0.0, 2.07, 15.73], [0.0, 2.07, 18.16], [1.79, 1.03, 19.24], [0.0, 2.07, 22.39], [1.78, 1.03, 23.45], [1.69, 1.01, 25.89], [-0.1, 1.96, 27.24], [-1.79, 5.17, 6.9], [-0.0, 4.13, 7.98], [0.0, 4.13, 10.43], [-1.79, 5.16, 11.5], [0.0, 4.13, 14.65], [-1.79, 5.16, 15.73], [-1.79, 5.16, 18.16], [0.0, 4.13, 19.24], [-1.79, 5.16, 22.39], [-0.0, 4.13, 23.47], [0.02, 4.09, 25.95], [-1.76, 5.26, 27.23], [3.58, 2.07, 6.9], [5.37, 1.04, 7.98], [5.37, 1.03, 10.43], [3.58, 2.07, 11.5], [5.37, 1.03, 14.65], [3.58, 2.07, 15.73], [3.58, 2.07, 18.16], [5.37, 1.03, 19.24], [3.58, 2.07, 22.39], [5.37, 1.02, 23.45], [5.44, 0.9, 25.89], [3.59, 2.04, 26.75], [1.79, 5.17, 6.9], [3.58, 4.13, 7.98], [3.58, 4.13, 10.43], [1.79, 5.16, 11.5], [3.58, 4.13, 14.65], [1.79, 5.16, 15.73], [1.79, 5.16, 18.16], [3.58, 4.13, 19.24], [1.79, 5.16, 22.39], [3.59, 4.14, 23.45], [3.65, 4.2, 25.89], [1.92, 5.06, 27.24], [-1.18, 6.13, 39.16], [3.59, 2.0, 38.36], [1.21, 2.0, 37.56], [-1.18, 6.13, 36.75], [3.59, 2.0, 35.95], [1.21, 2.0, 35.15], [-1.18, 6.13, 34.34], [3.59, 2.0, 33.57], [1.21, 2.0, 32.72], [-1.18, 6.11, 31.9], [3.6, 2.0, 31.2], [1.28, 1.99, 30.22], [-1.2, 6.06, 29.47], [3.6, 2.01, 28.96], [5.98, 2.0, 39.16], [0.02, 4.06, 38.36], [4.79, 4.06, 37.56], [5.98, 2.0, 36.75], [0.02, 4.06, 35.95], [4.79, 4.06, 35.15], [5.98, 2.0, 34.34], [0.02, 4.06, 33.51], [4.79, 4.07, 32.72], [6.0, 2.01, 31.9], [0.02, 4.07, 31.02], [4.74, 4.02, 30.22], [6.06, 2.03, 29.47], [0.02, 4.08, 28.59], [2.4, 4.06, 39.16], [3.59, 6.13, 38.36], [1.21, 6.13, 37.56], [2.4, 4.06, 36.75], [3.59, 6.13, 35.95], [1.21, 6.13, 35.15], [2.4, 4.06, 34.34], [3.59, 6.13, 33.54], [1.21, 6.13, 32.72], [2.38, 4.08, 31.9], [3.59, 6.14, 31.11], [1.19, 6.2, 30.22], [2.35, 4.13, 29.47], [3.59, 6.14, 28.81]], "largest_force_eV_per_A": 0.067}, "run_times": ["structure search with the learned potential PET-MAD and D3 (90 atoms): 142 s on 16 vCPUs (AMD EPYC).", "r²SCAN+rVV10 potentials and edges of a bulk crystal in our DFT code (8 atoms): 5 s on 16 vCPUs (AMD EPYC).", "HSE06 band edges of a bulk crystal in our DFT code (8 atoms): 5 s on 16 vCPUs (AMD EPYC).", "r²SCAN+rVV10 relaxation of a slab in our DFT code, 5 runs (42 to 90 atoms): 20 to 4,190 s each on 16 vCPUs (AMD EPYC, Intel Xeon).", "r²SCAN+rVV10 single point of a slab in our DFT code (90 atoms): 912 s on 60 vCPUs (Intel Xeon).", "r²SCAN+rVV10 single point of a slab in our DFT code, 2 runs (42 to 48 atoms): 49 to 515 s each on 16 vCPUs (AMD EPYC, Intel Xeon)."]}